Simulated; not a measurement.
{"formula": "Cs2CaAt2Cl2", "space_group": "I4/mmm", "property": "orbital make-up of the electronic states", "method": {"name": "r²SCAN+rVV10, with Löwdin's projections of the states", "program": "our DFT code", "known_error": "In our tests on 61 crystals, our DFT code and VASP agreed within 0.05 eV on a centre and 1 point on a share nine times in ten, but another choice of orbitals often changes a share by 10 to 60% of itself, and typically moves a centre by 0.1 eV, or by 0.3 for an early metal's d and 0.7 for a metal's p."}, "notes": ["Our DFT code projects the states on free atoms' orbitals, made orthogonal by Löwdin's method, and our own script averages over energy, so counts and shares are approximate.", "A shell's centre is the mean energy of the middle 80% of its filled states, over all its element's atoms, and its marks are the means around their 10% and 90% points. Its count includes its share of the bonds, so a formally empty shell has one too.", "Energies are from the valence-band top, and states are counted down to −17 eV. A shell may have gaps between its marks, so its centre is a mean and needn't be a level. Weight in a distant band can pull a mark far out, and the centre too.", "The shares of the highest filled and the lowest empty state are means over any states that are degenerate with them. Those within 0.3 eV can differ, since a flatter band nearby can outweigh that state.", "The empty d shell of Ca is projected on for the shares, and not for the counts.", "The empty d shell of Cs isn't projected on, so the other atoms' shares take in part of that weight.", "The d shell of Ca is wide enough to take in part of the neighbours' states, so its weight in the filled states can be too high.", "These states are calculated without spin–orbit coupling, which would split At 6p and Cs 5p.", "The remaining notes are on the crystal's structure and ground state.", "Nearly all the compounds of At from which the hull is built are copies of like elements' compounds, so a missing competing phase is likelier than usual.", "Spin–orbit coupling, left out unless a result names it, is strong in At. In our r²SCAN tests it raised four astatides' formation energies by 0.2 eV per At atom, lowered KAtF₄'s by as much, and narrowed the astatides' gaps by up to 0.9 eV.", "The gap in r²SCAN+rVV10 is typically 20 to 30% too narrow, by our tests.", "With spin–orbit coupling a gap in r²SCAN+rVV10 is usually too narrow, so it needn't be nearer the real one than the gap without."], "caution": "Some of these results are doubtful; see the notes after them.", "values": {"filled_shells": {"Cs 5p": {"electrons_per_atom": 6.0, "centre_eV": -7.17, "lower_mark_eV": -7.3, "upper_mark_eV": -7.1}, "At 6p": {"electrons_per_atom": 5.7, "centre_eV": -0.54, "lower_mark_eV": -1.1, "upper_mark_eV": -0.2}, "Cl 3p": {"electrons_per_atom": 5.8, "centre_eV": -2.65, "lower_mark_eV": -3.4, "upper_mark_eV": -2.0}}, "shares_within_0.3_eV_of_the_valence_band_top_percent": {"At 6p": 94, "Cl 3p": 2, "Ca 3d": 1, "the rest": 3}, "shares_within_0.3_eV_of_the_conduction_band_bottom_percent": {"Ca 3d": 57, "At 6p": 1, "the rest": 42}, "shares_of_the_highest_filled_state_percent": {"At 6p": 97, "Cl 3p": 1, "the rest": 2}, "shares_of_the_lowest_empty_state_percent": {"Ca 3d": 2, "the rest": 98}}, "structure": {"cell": {"a": 5.464, "c": 19.151}, "sites": [["Cs", "4e", 0, 0, 0.3718], ["Ca", "2a", 0, 0, 0], ["At", "4e", 0, 0, 0.1679], ["Cl", "4c", 0, 0.5, 0]], "relaxed_in": "r²SCAN+rVV10", "starting_structure": "a guess, made by putting other elements into another crystal's structure, with its cell estimated from like compounds, by learned potentials and a fit to DFT's volumes"}, "ground_state": {"method": "r²SCAN+rVV10", "program": "our DFT code", "energy_above_hull_meV_per_atom": 0, "magnetic_order": "none"}, "notes_on_the_results": {"notes": ["The highest energy at which Cs 5p holds most of the states is −7.06 eV, and the next band begins 3.10 eV above that.", "The rest of the states lies in shells that aren't named, such as most elements' outer s, or in no orbital, as between the atoms. At the conduction-band bottom it is so large that the named shells are a poor description. Most metals' empty p shells aren't projected on, so their neighbours' counts and shares take in part of that weight."]}, "run_times": {"this_property": ["Our DFT code, r²SCAN+rVV10 single point with density of states, 2 runs (7 atoms, 5×5×5 k-mesh, 11×11×11 k-mesh for the density of states): 25 to 29 s each on 16 vCPUs (Intel Xeon).", "Of these, the runs added for the analysis of the shells (methods run: r²SCAN+rVV10) used 6.7 vCPU-minutes.", "Of these, the runs added for the analysis of the band edges (methods run: r²SCAN+rVV10) used 7.7 vCPU-minutes.", "A calculation may also rest on runs that weren't added for it."]}}